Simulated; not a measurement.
{"formula": "Ru2O2F3", "space_group": "C2/c", "property": "altermagnetism and spin splitting", "method": {"name": "r²SCAN", "program": "dft", "known_error": "Its classing of a given order agreed with a second analysis for all 137 antiferromagnets in our tests, so it is as sure as the calculated order and structure."}, "notes": ["These values belong to the calculated collinear order, which may well not be the real one, and another order would have others.", "The remaining notes are on the crystal's structure and ground state.", "r²SCAN can choose the wrong magnetic order, or give one to a crystal that really has none."], "caution": "Some of these results are doubtful; see the notes after them.", "values": {"is_altermagnet": false, "largest_spin_moment_within_a_sphere_μB": 0.16, "best_other_order_less_best_altermagnet_meV_per_magnetic_atom": -0.6}, "structure": {"cell": {"a": 12.268, "b": 4.897, "c": 5.396, "beta": 106.61}, "sites": [["Ru", "8f", 0.1593, 0.2453, 0.3217], ["O", "8f", 0.1965, 0.085, 0.6643], ["F", "4e", 0, 0.0949, 0.25], ["F", "8f", 0.104, 0.416, 0.9693]], "relaxed_in": "r²SCAN", "starting_structure": "a guess, made by putting other elements into another crystal's structure, and relaxing or resizing it with learned potentials"}, "ground_state": {"method": "r²SCAN", "program": "dft", "energy_above_hull_meV_per_atom": 0, "magnetic_order": "antiferromagnetic"}, "notes_on_the_results": {"notes": ["In the calculated order, spins are parallel out to 2.49 Å, and opposed in all of the Ru–Ru pairs at 3.54 Å and in all at 3.61 Å. The real crystal's pattern can be another.", "It isn't an altermagnet, since a translation takes one spin's atoms to the other's, which makes the two spins' bands the same at every k-point. Of the orders that were searched, the best altermagnet lies within 1 meV per Ru of it, which is too close to rank. That compares the best order of each sort on the structure and k-points of the search's rougher runs, and so leaves out what each gains by relaxing.", "The remaining notes are on the crystal's structure and ground state.", "In r²SCAN, a gap as narrow as this crystal's is often half the real one, or less."]}}